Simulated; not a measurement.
{"formula": "Na4CdSi2Se6", "space_group": "C2", "property": "Bader charges", "method": {"name": "r²SCAN, with Bader's analysis of the density", "program": "our DFT code", "known_error": "In our tests on over 100 crystals, our DFT code's and VASP's mean charges of an element differed by 0.01 e in the median, and by about 0.3 e at most, in perchlorates, where our DFT code's match a calculation with all the electrons."}, "notes": ["A Bader charge is not an oxidation state: in a salt it's usually smaller, and in an alloy it also counts how the atoms share the space.", "Our own script averages the atoms' charges, and gives any maximum of the density on a bond between two like atoms of a non-metal or metalloid to those atoms.", "The remaining notes are on the crystal's structure and ground state.", "The gap in r²SCAN is typically 20 to 30% too narrow, by our tests."], "values": {"mean_charges_e": {"Na": 0.86, "Cd": 0.92, "Si": 1.69, "Se": -1.29}, "mean_basin_volumes_Å3": {"Na": 9.9, "Cd": 18.6, "Si": 10.7, "Se": 38.9}}, "structure": {"cell": {"a": 7.761, "b": 11.962, "c": 7.052, "beta": 106.95}, "sites": [["Na", "2a", 0, 0, 0], ["Na", "2a", 0, 0.3117, 0], ["Na", "2a", 0, 0.6449, 0], ["Na", "2b", 0, 0.4702, 0.5], ["Cd", "2b", 0, 0.8333, 0.5], ["Si", "4c", 0.1567, 0.1521, 0.5546], ["Se", "4c", 0.2353, 0.991, 0.7372], ["Se", "4c", 0.2401, 0.8055, 0.2546], ["Se", "4c", 0.2403, 0.6588, 0.7159]], "relaxed_in": "r²SCAN", "starting_structure": "a guess, made by putting other elements into another crystal's structure, and relaxing or resizing it with learned potentials"}, "ground_state": {"method": "r²SCAN", "program": "our DFT code", "energy_above_hull_meV_per_atom": 0, "magnetic_order": "none"}, "run_times": {"this_property": ["Our DFT code, r²SCAN single point with Bader charges (13 atoms, 150 k-points): 20 s on 16 vCPUs (Intel Xeon)."]}}